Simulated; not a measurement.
{"series": "Selective deposition: MoOCl₄ [tetrachlorooxomolybdenum] on a layer of EtOH [ethanol] on each surface", "what_changes": "the surface", "about": "These values are gathered from the members' own records, and the series may have further members that aren't given here. A pair of members is compared in the methods that have both. The methods disagree on it if two put it in opposite orders, each by more than any stated margin, and it's otherwise too close to tell if one is within that margin. Signs are counted likewise. A percentage is null where the mean size is within the margin. Agreement between methods doesn't show that they're right.", "quantities": [{"quantity": "the whole precursor's adsorption energy on the full layer, in eV", "methods_and_checks": ["Plane-wave PAW DFT on slabs in the DFT code. Learned potentials proposed the structures, r²SCAN+rVV10 converged them, and any other method is a single point on those. Energies have no zero-point terms. Each member has the fastest of its searched reactions, by transition-state theory at 250 °C and 10 Pa, so the sort can change along the series. A product can fall back until its by-product leaves, or until a further step uses it up, which is assumed to take a second. An H atom that splits off an arriving molecule on a metal is assumed not to return. The layer is one packing in a small periodic cell, on an ideal slab, and a missing molecule repeats in every cell. A real layer has a range of gaps, and boundaries and dirt, and can spread aside to make room. A co-reactant can also change it, as by hydrolysing a silane's remaining ligands. So these numbers don't say whether a real film grows. No barrier in a layer has been checked against a measurement. Forty cases on layers were searched again, from another seed and with twice the effort. In r²SCAN+rVV10, 76 bound states moved by 0.06 eV on average (5% of the binding), and three were lower by 0.2 to 0.9 eV. 126 reactions' tops moved by 0.15 eV (13% of their mean distance from the gas's level): 12 were lower by 0.2 to 1.3 eV, and 14 higher by 0.2 to 1.0. So the fastest rate at 250 °C moved over a hundredfold on 17 of 75 faces. Both searches share their potentials and their rules for sites, and can miss the same path. These are calculated steps on ideal slabs, and no forecast of whether or where a film grows, even where the methods agree. A rule that we built on such steps called 22 of 50 published cases of selective deposition rightly (44%), where always saying “no selectivity” gets 25."], "members": [{"member": "amorphous Al₂O₃ with 7.2 OH per nm²", "r²SCAN+rVV10": -0.52, "rev-vdW-DF2": -0.49, "optB88-vdW": -0.73, "HSE06-D3(BJ)": -0.52}, {"member": "amorphous SiO₂ with 4.1 OH per nm²", "r²SCAN+rVV10": -0.65, "rev-vdW-DF2": -0.58, "optB88-vdW": -0.86, "HSE06-D3(BJ)": -0.79}, {"member": "bare Mo(110)", "note": "It's held by a transfer of charge, with no bond, and so this depends on its coverage.", "r²SCAN+rVV10": -2.88, "rev-vdW-DF2": -2.41, "optB88-vdW": -2.67}, {"member": "bare TiN(100)", "note": "It's held by a transfer of charge, with no bond, and so this depends on its coverage.", "r²SCAN+rVV10": -1.78, "rev-vdW-DF2": -1.41, "optB88-vdW": -1.68}, {"member": "bare W(110)", "note": "It's held by a transfer of charge, with no bond, and so this depends on its coverage.", "r²SCAN+rVV10": -2.4, "rev-vdW-DF2": -1.91, "optB88-vdW": -2.17}], "agreement": {"margin": 0.1, "all methods": {"on_each_member's_sign": {"agree": 5, "disagree": 0}, "on_each_pair's_order": {"agree": 9, "disagree": 0, "too_close_to_tell": 1}}, "rev-vdW-DF2 against r²SCAN+rVV10": {"on_each_member's_sign": {"agree": 5, "disagree": 0}, "on_each_pair's_order": {"agree": 9, "disagree": 0, "too_close_to_tell": 1}, "mean_difference": 0.286, "mean_absolute_difference_as_percent_of_the_mean_size": 17.4, "mean_absolute_difference_in_changes_between_members_as_percent_of_their_mean_size": 20.4}, "optB88-vdW against r²SCAN+rVV10": {"on_each_member's_sign": {"agree": 5, "disagree": 0}, "on_each_pair's_order": {"agree": 10, "disagree": 0}, "mean_difference": 0.024, "mean_absolute_difference_as_percent_of_the_mean_size": 11.7, "mean_absolute_difference_in_changes_between_members_as_percent_of_their_mean_size": 20.1}, "HSE06-D3(BJ) against r²SCAN+rVV10": {"on_each_member's_sign": {"agree": 2, "disagree": 0}, "on_each_pair's_order": {"agree": 1, "disagree": 0}, "mean_difference": -0.07, "mean_absolute_difference_as_percent_of_the_mean_size": 12.0, "mean_absolute_difference_in_changes_between_members_as_percent_of_their_mean_size": 107.7}}}, {"quantity": "the energy of the fastest reaction's top on the full layer, from the reactants, in eV"}, {"quantity": "the whole precursor's adsorption energy on the layer with one molecule missing, in eV", "methods_and_checks": ["Plane-wave PAW DFT on slabs in the DFT code. Learned potentials proposed the structures, r²SCAN+rVV10 converged them, and any other method is a single point on those. Energies have no zero-point terms. Each member has the fastest of its searched reactions, by transition-state theory at 250 °C and 10 Pa, so the sort can change along the series. A product can fall back until its by-product leaves, or until a further step uses it up, which is assumed to take a second. An H atom that splits off an arriving molecule on a metal is assumed not to return. The layer is one packing in a small periodic cell, on an ideal slab, and a missing molecule repeats in every cell. A real layer has a range of gaps, and boundaries and dirt, and can spread aside to make room. A co-reactant can also change it, as by hydrolysing a silane's remaining ligands. So these numbers don't say whether a real film grows. No barrier in a layer has been checked against a measurement. Forty cases on layers were searched again, from another seed and with twice the effort. In r²SCAN+rVV10, 76 bound states moved by 0.06 eV on average (5% of the binding), and three were lower by 0.2 to 0.9 eV. 126 reactions' tops moved by 0.15 eV (13% of their mean distance from the gas's level): 12 were lower by 0.2 to 1.3 eV, and 14 higher by 0.2 to 1.0. So the fastest rate at 250 °C moved over a hundredfold on 17 of 75 faces. Both searches share their potentials and their rules for sites, and can miss the same path. These are calculated steps on ideal slabs, and no forecast of whether or where a film grows, even where the methods agree. A rule that we built on such steps called 22 of 50 published cases of selective deposition rightly (44%), where always saying “no selectivity” gets 25."], "members": [{"member": "amorphous Al₂O₃ with 7.2 OH per nm²", "r²SCAN+rVV10": -0.87, "rev-vdW-DF2": -0.78, "optB88-vdW": -1.07, "HSE06-D3(BJ)": -0.79}, {"member": "amorphous SiO₂ with 4.1 OH per nm²", "r²SCAN+rVV10": -1.0, "rev-vdW-DF2": -0.86, "optB88-vdW": -1.08, "HSE06-D3(BJ)": -1.05, "ωB97M-V": -1.05}, {"member": "bare Mo(110)", "note": "It's held by a transfer of charge, with no bond, and so this depends on its coverage.", "r²SCAN+rVV10": -2.96, "rev-vdW-DF2": -2.43, "optB88-vdW": -2.72}, {"member": "bare TiN(100)", "r²SCAN+rVV10": -3.2, "rev-vdW-DF2": -2.04, "optB88-vdW": -2.47}, {"member": "bare W(110)", "r²SCAN+rVV10": -4.75, "rev-vdW-DF2": -3.63, "optB88-vdW": -3.53}], "agreement": {"margin": 0.1, "all methods": {"on_each_member's_sign": {"agree": 5, "disagree": 0}, "on_each_pair's_order": {"agree": 8, "disagree": 1, "too_close_to_tell": 1}}, "rev-vdW-DF2 against r²SCAN+rVV10": {"on_each_member's_sign": {"agree": 5, "disagree": 0}, "on_each_pair's_order": {"agree": 8, "disagree": 1, "too_close_to_tell": 1}, "mean_difference": 0.608, "mean_absolute_difference_as_percent_of_the_mean_size": 23.8, "mean_absolute_difference_in_changes_between_members_as_percent_of_their_mean_size": 31.3}, "optB88-vdW against r²SCAN+rVV10": {"on_each_member's_sign": {"agree": 5, "disagree": 0}, "on_each_pair's_order": {"agree": 8, "disagree": 1, "too_close_to_tell": 1}, "mean_difference": 0.382, "mean_absolute_difference_as_percent_of_the_mean_size": 19.3, "mean_absolute_difference_in_changes_between_members_as_percent_of_their_mean_size": 36.6}, "HSE06-D3(BJ) against r²SCAN+rVV10": {"on_each_member's_sign": {"agree": 2, "disagree": 0}, "on_each_pair's_order": {"agree": 1, "disagree": 0}, "mean_difference": 0.015, "mean_absolute_difference_as_percent_of_the_mean_size": 7.0, "mean_absolute_difference_in_changes_between_members_as_percent_of_their_mean_size": 100.0}}}, {"quantity": "the energy of the fastest reaction's top on the layer with one molecule missing, from the reactants, in eV"}]}